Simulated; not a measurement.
{"property": "ideal tensile strength", "host": "Mo", "host_structure": "bcc", "load": "tension along [1 0 0]", "guest": "Ru on 1 of 16 Mo sites", "cell": "Mo15Ru", "series": ["The ideal strength of bcc Mo in tension along [1 0 0], with a guest on 1 of 16 Mo sites", "The ideal strength of bcc Mo in tension along [1 0 0], by its share of Ru on Mo sites"], "definition": "The crystal is stretched along [1 0 0], which is z, with its atoms and the other five stresses relaxed. The x axis is along [0 1 0]. The guests form an ordered, neutral superlattice, whether or not so much would dissolve. Its planes of guests can set the peak, so a random solution's strength may be quite different. The ideal strength is the first peak of the true stress against the engineering strain, along a path that keeps the cell's periodicity and the symmetry that the load leaves. It is an upper bound for a crystal with no defects, and real ones usually fail far below it.", "method": "r²SCAN, PBEsol and RPBE each relaxed the crystal and followed its own path, in VASP 6.6.1 (a patched build), in a cell of 16 atoms with 432 k-points and Methfessel–Paxton smearing of 0.2 eV. All values are from plane waves to 600 eV and the PAW datasets Mo_sv_GW and Ru_sv_GW. Stresses were corrected for the basis's Pulay stress. An optimiser of ours relaxed whatever the load's symmetry leaves free, until what was left should change the stress by about 1% or 0.02 GPa, though a point, even the peak, can be some 6% high where the crystal is about to give way. The highest point was then nudged, within that symmetry, and relaxed again more tightly. A fall of under 2% or 0.12 GPa isn't counted as a peak. The peak is the highest calculated point, so its strain can be off by half a step, and its stress can be about 2% low. The runs had no spin, and at the highest stress a start from parallel moments found no lower state. With no load, the cell was also relaxed from a shake, which found nothing over 0.015 eV lower. The pure host's path, on its own usual k-mesh, was tested near its highest stress, and further back if it was unstable there. The test took the phonons by finite displacements (Phonopy), at the 32 wavevectors of a supercell of 32 atoms with 216 k-points, and long waves in every direction from the elastic constants under that stress. It misses instabilities at other wavevectors, and any that has healed by that strain. Wavevectors are in the conventional cell's reciprocal vectors. There is no spin–orbit coupling, zero-point motion or temperature.", "known_errors": "Values of this sort haven't been checked against measurements. In a sample of cases, a finer k-mesh with less smearing moved most peaks by under 1%, but several metals' by up to 7%. Where a curve pauses, the mesh can also decide whether that pause counts as the first peak, and so change the value severalfold. Single points in a second code, our DFT code, on the same structures gave most peak stresses within 2%, and all over 1 GPa within 6%. A metal's first slope is less certain than its peak. In tests of a metal with a guest, the finer mesh moved changes from the pure host of under 20% by up to 2 percentage points, so a smaller change means little.", "peak_stress_GPa": {"r2SCAN": 27.9, "PBEsol": 26.0, "RPBE": 23.6}, "agreement": "The methods span 4.3 GPa, or 17% of their mean size.", "strain_at_the_peak_percent": {"r2SCAN": 12.5, "PBEsol": 11.2, "RPBE": 12.5}, "how_the_path_ends": {"r2SCAN, PBEsol and RPBE": "The stress passes through a smooth peak."}, "earlier_instability": "Whether a distortion that the path forbids sets in earlier wasn't tested. In r²SCAN, in the pure host, no tested phonon or long wave is clearly unstable at a strain of 12.5%, where the stress is 100% of its highest.", "pure_host_peak_stress_on_the_same_k_points_GPa": {"r2SCAN": 31.6, "PBEsol": 30.1, "RPBE": 27.4}, "change_from_the_pure_host_percent": {"r2SCAN": -11.5, "PBEsol": -13.7, "RPBE": -13.9}, "agreement_on_the_change": "The methods agree on the sign. They span 2.4 percentage points, or 18% of their mean size.", "unstrained_crystal": {"space_group": "Pm-3m (221)", "conventional_cell_to_which_the_indices_refer_as_a_mean_over_the_supercell": {"r2SCAN": {"a_ang": 3.143}, "PBEsol": {"a_ang": 3.123}, "RPBE": {"a_ang": 3.168}}, "volume_that_the_guest_adds_good_to_about_1_r2SCAN_ang3": -2.0, "structure_r2SCAN": {"cell_ang": [[0.0, 6.286, 0.0], [6.286, 0.0, 0.0], [0.0, 0.0, -6.286]], "atoms_ang": ["Mo 1.582 4.705 -4.705", "Mo 4.705 1.582 -4.705", "Mo 0.000 0.000 -3.143", "Mo 1.582 1.582 -1.582", "Mo 3.143 0.000 0.000", "Mo 0.000 3.143 0.000", "Mo 1.582 1.582 -4.705", "Mo 3.143 3.143 -3.143", "Mo 4.705 1.582 -1.582", "Mo 1.582 4.705 -1.582", "Mo 3.143 3.143 0.000", "Mo 4.705 4.705 -4.705", "Mo 0.000 3.143 -3.143", "Mo 3.143 0.000 -3.143", "Mo 4.705 4.705 -1.582", "Ru 0.000 0.000 0.000"]}}, "path_r2SCAN": {"columns": ["strain_percent", "stress_GPa", "energy_meV_per_atom", "volume_change_percent", "strain_along_x_percent", "strain_along_y_percent", "the_Mo–Mo_bond_that_stretches_most_ang"], "rows": ["0.0 | 0.03 | 0.0 | 0.0 | 0.0 | 0.0 | 3.163", "1.0 | 3.77 | 1.8 | 0.5 | -0.3 | -0.3 | 3.196", "2.5 | 9.07 | 11.1 | 1.2 | -0.6 | -0.6 | 3.246", "5.0 | 16.7 | 42.1 | 2.4 | -1.3 | -1.3 | 3.329", "7.5 | 22.6 | 88.5 | 3.4 | -1.9 | -1.9 | 3.415", "10.0 | 26.6 | 145.6 | 4.3 | -2.6 | -2.6 | 3.503", "11.2 | 27.6 | 176.7 | 4.6 | -3.0 | -3.0 | 3.551", "12.5 | 27.9 | 208.3 | 4.8 | -3.5 | -3.5 | 3.601", "13.8 | 27.4 | 239.4 | 4.9 | -4.0 | -4.0 | 3.647", "15.0 | 26.0 | 268.9 | 4.8 | -4.5 | -4.5 | 3.672"]}, "path_PBEsol_strain_percent_and_stress_GPa": "0.0 0.01; 1.0 3.71; 2.5 8.87; 5.0 16.4; 7.5 21.8; 10.0 25.3; 11.2 26.0; 12.5 25.9; 15.0 22.5", "path_RPBE_strain_percent_and_stress_GPa": "0.0 0.01; 1.0 3.35; 2.5 8.02; 5.0 14.7; 7.5 19.7; 10.0 22.9; 11.2 23.6; 12.5 23.6; 13.8 22.8; 15.0 21.2", "at_the_highest_stress_r2SCAN": {"space_group": "P4/mmm (123)", "stresses_xx_yy_zz_yz_xz_xy_GPa_tension_positive": [0.0, 0.0, 27.9, 0.0, 0.0, 0.0], "bonds_in_the_cell_with_their_lengths_unstrained_and_here_ang": ["4 Mo–Mo: 3.16 to 3.60", "2 Mo–Ru: 3.14 to 3.54", "6 Mo–Mo: 3.14 to 3.54", "4 Mo–Mo: 3.12 to 3.47", "8 Mo–Mo: 2.72 to 2.80", "16 Mo–Mo: 2.73 to 2.80", "8 Mo–Mo: 2.70 to 2.76", "4 more sets", "12 Mo–Mo: 3.14 to 3.03", "4 Mo–Ru: 3.14 to 3.03", "8 Mo–Mo: 3.16 to 3.03"], "structure": {"cell_ang": [[0.0, 6.067, 0.0], [6.067, 0.0, 0.0], [0.0, 0.0, -7.072]], "atoms_ang": ["Mo 1.517 4.550 -5.272", "Mo 4.550 1.517 -5.272", "Mo 0.000 0.000 -3.536", "Mo 1.517 1.517 -1.800", "Mo 3.034 0.000 0.000", "Mo 0.000 3.034 0.000", "Mo 1.517 1.517 -5.272", "Mo 3.034 3.034 -3.536", "Mo 4.550 1.517 -1.800", "Mo 1.517 4.550 -1.800", "Mo 3.034 3.034 0.000", "Mo 4.550 4.550 -5.272", "Mo 0.000 3.034 -3.536", "Mo 3.034 0.000 -3.536", "Mo 4.550 4.550 -1.800", "Ru 0.000 0.000 0.000"]}}, "run_times": ["r²SCAN relaxation of the crystal, in VASP, 2 runs (1 atoms): 29 to 178 s each on 16 vCPUs (AMD EPYC).", "r²SCAN relaxations of the crystal with its guest, in VASP (16 atoms): 1,612 s on 32 vCPUs (AMD EPYC).", "r²SCAN relaxations along the path, in VASP, 4 runs (16 atoms): 1,269 to 1,746 s each on 32 vCPUs (AMD EPYC, Intel Xeon).", "r²SCAN relaxations along the path, in VASP, 2 runs (1 atoms): 404 to 839 s each on 16 vCPUs (AMD EPYC).", "r²SCAN phonons and stiffness of the unstrained crystal, in VASP (32 atoms): 2,504 s on 32 vCPUs (Intel Xeon).", "r²SCAN phonons and stiffness of the strained crystal, in VASP (32 atoms): 2,670 s on 32 vCPUs (Intel Xeon).", "r²SCAN single point at the peak, and a trial of moments, in VASP (16 atoms): 1,159 s on 32 vCPUs (AMD EPYC).", "PBEsol relaxation of the crystal, in VASP (16 atoms): 441 s on 32 vCPUs (Intel Xeon).", "PBEsol relaxations along the path, in VASP, 2 runs (16 atoms): 1,218 to 1,495 s each on 32 vCPUs (AMD EPYC, Intel Xeon).", "PBEsol relaxation of the crystal, in VASP (1 atoms): 20 s on 16 vCPUs (AMD EPYC).", "PBEsol relaxations along the path, in VASP (1 atoms): 135 s on 16 vCPUs (AMD EPYC).", "RPBE relaxation of the crystal, in VASP (16 atoms): 444 s on 32 vCPUs (AMD EPYC).", "RPBE relaxations along the path, in VASP, 3 runs (16 atoms): 766 to 1,353 s each on 32 vCPUs (AMD EPYC, Intel Xeon).", "RPBE relaxation of the crystal, in VASP (1 atoms): 20 s on 16 vCPUs (AMD EPYC).", "RPBE relaxations along the path, in VASP (1 atoms): 184 s on 16 vCPUs (AMD EPYC)."]}